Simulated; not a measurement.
{"series": "The (0001) films of Ta2N (anti-CdI2 type) with both faces ending in Ta that, as cut, lies 1.26 Å above the next layer, of N", "what_changes": "the thickness", "about": "These values are gathered from the members' own records, and the series may have further members that aren't given here. A pair of members is compared in the methods that have both. The methods disagree on it if two put it in opposite orders, each by more than any stated margin, and it's otherwise too close to tell if one is within that margin. Signs are counted likewise. A percentage is null where the mean size is within the margin. Agreement between methods doesn't show that they're right.", "quantities": [{"quantity": "the ballistic conductance per area along [11-20], in 1/(fΩ m²)", "methods_and_checks": ["Plane-wave DFT in VASP, for perfect, free-standing cuts through the crystal, relaxed in r²SCAN in their shortest repeat, and scaled to each other method's lattice. PBEsol+SOC has spin–orbit coupling. Sizes are nominal. The ballistic conductance counts the open channels at 300 K, and isn't a resistivity. It hasn't been checked against measurements."], "members": [{"member": "0.49 nm, of Ta2N", "r²SCAN": 0.924, "PBEsol": 0.881, "RPBE": 0.873, "PBEsol+SOC": 0.864}, {"member": "0.98 nm, of Ta4N2", "r²SCAN": 0.587, "PBEsol": 0.677, "RPBE": 0.599, "PBEsol+SOC": 0.629}, {"member": "1.47 nm, of Ta6N3", "r²SCAN": 0.449, "PBEsol": 0.54, "RPBE": 0.475, "PBEsol+SOC": 0.503}, {"member": "1.96 nm, of Ta8N4", "r²SCAN": 0.586, "PBEsol": 0.652, "RPBE": 0.6, "PBEsol+SOC": 0.589}, {"member": "2.45 nm, of Ta10N5", "r²SCAN": 0.539, "PBEsol": 0.564, "RPBE": 0.537, "PBEsol+SOC": 0.526}, {"member": "2.94 nm, of Ta12N6", "r²SCAN": 0.555, "PBEsol": 0.569, "RPBE": 0.543, "PBEsol+SOC": 0.535}, {"member": "3.92 nm, of Ta16N8", "r²SCAN": 0.53, "PBEsol": 0.525, "RPBE": 0.512, "PBEsol+SOC": 0.489}], "agreement": {"margin": 0.02, "all methods": {"on_each_member's_sign": {"agree": 7, "disagree": 0}, "on_each_pair's_order": {"agree": 17, "disagree": 0, "too_close_to_tell": 4}}, "PBEsol against r²SCAN": {"on_each_member's_sign": {"agree": 7, "disagree": 0}, "on_each_pair's_order": {"agree": 17, "disagree": 0, "too_close_to_tell": 4}, "mean_difference": 0.034, "mean_absolute_difference_as_percent_of_the_mean_size": 8.0, "mean_absolute_difference_in_changes_between_members_as_percent_of_their_mean_size": 40.6}, "RPBE against r²SCAN": {"on_each_member's_sign": {"agree": 7, "disagree": 0}, "on_each_pair's_order": {"agree": 18, "disagree": 0, "too_close_to_tell": 3}, "mean_difference": -0.00443, "mean_absolute_difference_as_percent_of_the_mean_size": 3.2, "mean_absolute_difference_in_changes_between_members_as_percent_of_their_mean_size": 20.1}, "PBEsol+SOC against r²SCAN": {"on_each_member's_sign": {"agree": 7, "disagree": 0}, "on_each_pair's_order": {"agree": 17, "disagree": 0, "too_close_to_tell": 4}, "mean_difference": -0.005, "mean_absolute_difference_as_percent_of_the_mean_size": 5.6, "mean_absolute_difference_in_changes_between_members_as_percent_of_their_mean_size": 33.5}}}, {"quantity": "the ballistic conductance per area along [1-100], in 1/(fΩ m²)", "methods_and_checks": ["Plane-wave DFT in VASP, for perfect, free-standing cuts through the crystal, relaxed in r²SCAN in their shortest repeat, and scaled to each other method's lattice. PBEsol+SOC has spin–orbit coupling. Sizes are nominal. The ballistic conductance counts the open channels at 300 K, and isn't a resistivity. It hasn't been checked against measurements."], "members": [{"member": "0.49 nm, of Ta2N", "r²SCAN": 0.946, "PBEsol": 0.904, "RPBE": 0.896, "PBEsol+SOC": 0.887}, {"member": "0.98 nm, of Ta4N2", "r²SCAN": 0.562, "PBEsol": 0.663, "RPBE": 0.58, "PBEsol+SOC": 0.621}, {"member": "1.47 nm, of Ta6N3", "r²SCAN": 0.453, "PBEsol": 0.543, "RPBE": 0.478, "PBEsol+SOC": 0.506}, {"member": "1.96 nm, of Ta8N4", "r²SCAN": 0.567, "PBEsol": 0.639, "RPBE": 0.587, "PBEsol+SOC": 0.58}, {"member": "2.45 nm, of Ta10N5", "r²SCAN": 0.522, "PBEsol": 0.55, "RPBE": 0.522, "PBEsol+SOC": 0.511}, {"member": "2.94 nm, of Ta12N6", "r²SCAN": 0.545, "PBEsol": 0.563, "RPBE": 0.536, "PBEsol+SOC": 0.529}, {"member": "3.92 nm, of Ta16N8", "r²SCAN": 0.519, "PBEsol": 0.517, "RPBE": 0.503, "PBEsol+SOC": 0.481}], "agreement": {"margin": 0.02, "all methods": {"on_each_member's_sign": {"agree": 7, "disagree": 0}, "on_each_pair's_order": {"agree": 14, "disagree": 1, "too_close_to_tell": 6}}, "PBEsol against r²SCAN": {"on_each_member's_sign": {"agree": 7, "disagree": 0}, "on_each_pair's_order": {"agree": 14, "disagree": 1, "too_close_to_tell": 6}, "mean_difference": 0.0379, "mean_absolute_difference_as_percent_of_the_mean_size": 8.6, "mean_absolute_difference_in_changes_between_members_as_percent_of_their_mean_size": 41.3}, "RPBE against r²SCAN": {"on_each_member's_sign": {"agree": 7, "disagree": 0}, "on_each_pair's_order": {"agree": 17, "disagree": 0, "too_close_to_tell": 4}, "mean_difference": -0.00171, "mean_absolute_difference_as_percent_of_the_mean_size": 3.4, "mean_absolute_difference_in_changes_between_members_as_percent_of_their_mean_size": 20.1}, "PBEsol+SOC against r²SCAN": {"on_each_member's_sign": {"agree": 7, "disagree": 0}, "on_each_pair's_order": {"agree": 15, "disagree": 1, "too_close_to_tell": 5}, "mean_difference": 0.000143, "mean_absolute_difference_as_percent_of_the_mean_size": 6.1, "mean_absolute_difference_in_changes_between_members_as_percent_of_their_mean_size": 35.0}}}, {"quantity": "the excess energy over the bulk and any surplus element, for the nominal surface, as a mean of both faces, in J/m²", "methods_and_checks": ["Plane-wave DFT in VASP, for perfect, free-standing cuts through the crystal, relaxed in r²SCAN in their shortest repeat, and scaled to each other method's lattice. PBEsol+SOC has spin–orbit coupling. Sizes are nominal. The ballistic conductance counts the open channels at 300 K, and isn't a resistivity. It hasn't been checked against measurements."], "members": [{"member": "0.49 nm, of Ta2N", "r²SCAN": 3.18, "PBEsol": 3.21, "RPBE": 2.82}, {"member": "0.98 nm, of Ta4N2", "r²SCAN": 3.1, "PBEsol": 3.23, "RPBE": 2.8}, {"member": "1.47 nm, of Ta6N3", "r²SCAN": 3.09, "PBEsol": 3.2, "RPBE": 2.78}, {"member": "1.96 nm, of Ta8N4", "r²SCAN": 3.11, "PBEsol": 3.22, "RPBE": 2.8}, {"member": "2.45 nm, of Ta10N5", "r²SCAN": 3.09, "PBEsol": 3.2, "RPBE": 2.78}, {"member": "2.94 nm, of Ta12N6", "r²SCAN": 3.11, "PBEsol": 3.21, "RPBE": 2.8}, {"member": "3.92 nm, of Ta16N8", "r²SCAN": 3.09, "PBEsol": 3.2, "RPBE": 2.78}], "agreement": {"margin": 0.03, "all methods": {"on_each_member's_sign": {"agree": 7, "disagree": 0}, "on_each_pair's_order": {"agree": 0, "disagree": 0, "too_close_to_tell": 21}}, "PBEsol against r²SCAN": {"on_each_member's_sign": {"agree": 7, "disagree": 0}, "on_each_pair's_order": {"agree": 0, "disagree": 0, "too_close_to_tell": 21}, "mean_difference": 0.1, "mean_absolute_difference_as_percent_of_the_mean_size": 3.2, "mean_absolute_difference_in_changes_between_members_as_percent_of_their_mean_size": 97.0}, "RPBE against r²SCAN": {"on_each_member's_sign": {"agree": 7, "disagree": 0}, "on_each_pair's_order": {"agree": 3, "disagree": 0, "too_close_to_tell": 18}, "mean_difference": -0.316, "mean_absolute_difference_as_percent_of_the_mean_size": 10.2, "mean_absolute_difference_in_changes_between_members_as_percent_of_their_mean_size": 54.5}}}]}